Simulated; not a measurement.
{"material": "F-43m GaSb(110) on Fm-3m MgS(100)", "family": "junctions of semiconductors and insulators", "design": {"substrate": "MgS", "film": "GaSb", "fit": 1}, "method": "One abrupt interface between two stoichiometric slabs in vacuum, at 0 K, with the film strained to the substrate. Indices are on the axes of each space group's standard setting. Each crystal was relaxed beforehand in r²SCAN+rVV10 in VASP. The learned potential PET-MAD ranked its faces and endings, and with D3 chose the arrangement, and but for magnetic metals and some other magnets set the film's thinning and inner displacements and each slab's far face, which DFT holds as they are. r²SCAN+rVV10 in our DFT code (PAW, 480 eV, dipole correction) relaxed up to 6 Å on each side of the interface, and the same atoms of each slab alone, for up to three pairs of endings. The values are those of the pair with the highest work of separation less the cost of its two cuts, which is the potential's less what the bare slabs gain in DFT. Band edges are those of the unstrained bulk crystals in HSE06, plus any spin–orbit shift from r²SCAN in VASP, lined up by the atoms' potentials in each slab's middle, and followed to the interface along any field there.", "check_against_measurements": {"summary": "The valence offsets were compared with published measurements on 103 pairs, whatever face was measured, and the conduction offsets on 40, many of them derived from measured gaps. They were 0.91 and 0.93 eV off (root mean square). Half of the valence offsets were within 0.38 eV, but 19 missed by over 1 eV, and the worst by 3.9 eV. Sorted afterwards, those with a face that is said to be made neutral by a partly filled plane, or with a warning of a field, did no better than predicting no change, and those with a gap of over 6 eV were about 1.2 eV off. The work and the dipole are unchecked. About a fifth of the library was added after this comparison: most of its magnets, ordered alloys and semimetals, every crystal of over 24 atoms, and those with Pr, Nd or a noble gas.", "properties": {"valence offset": {"bar": "missed, with a mean error in a change of 0.92 eV, against a bar of 0.35 and 1.76 for predicting no change", "least_change_taken_as_resolved": "0.95 eV"}, "conduction offset": {"bar": "missed, with a mean error in a change of 0.70 eV, against a bar of 0.35 and 1.42 for predicting no change", "least_change_taken_as_resolved": "0.95 eV"}}}, "known_limit": "Our DFT code often warns that a k-mesh, which is shifted off Γ, lacks the crystal's symmetry. For 107 bulk crystals with that warning, the HSE06 gaps were within 0.1 eV of VASP's. Its effect on the slabs is untested.", "warnings": ["Nothing tests how far the two crystals would react in time, or whether this interface could be grown. Other faces, endings or oxygen contents can give very different values."], "substrate": {"formula": "MgS", "space_group": "Fm-3m", "lattice_lengths_A": [5.18, 5.18, 5.18], "face": "(100)", "cells_in_the_ending": 1, "outer_planes_before_relaxing": "MgS, MgS at 2.6 Å", "on_the_relaxed_bare_face": "each element's outermost atom lies at a depth of 0.0 Å for S and 0.2 Å for Mg", "hse06_gap_eV": 3.83, "r2scan_rvv10_gap_without_spin_orbit_coupling_eV": 3.46, "spin_orbit_coupling_included": false, "bare_ionisation_energy_eV": 6.0, "bare_electron_affinity_eV": 2.16}, "film": {"formula": "GaSb", "space_group": "F-43m", "lattice_lengths_A": [6.11, 6.11, 6.11], "face": "(110)", "cells_in_the_ending": 1, "outer_planes_before_relaxing": "GaSb, GaSb at 2.2 Å", "on_the_relaxed_bare_face": "each element's outermost atom lies at a depth of 0.0 Å for Sb and 0.7 Å for Ga", "note": "The lattice lengths are the unstrained crystal's, and the bare levels the strained film's.", "hse06_gap_eV": 0.61, "r2scan_rvv10_gap_without_spin_orbit_coupling_eV": 0.49, "spin_orbit_coupling_included": true, "bare_ionisation_energy_eV": 4.58, "bare_electron_affinity_eV": 3.97}, "fit": "3 cells of GaSb(110) on 6 of MgS(100), with [1-1-2] along [011], in 80.5 Å² and 150 atoms; the film is strained by +3.8% and −2.1% in the plane and −0.1% along its normal", "values": {"valence_offset_eV": 1.31, "conduction_offset_eV": -1.91, "work_of_separation_J_per_m2": 0.27, "shortest_distance_across_A": 3.2, "interface_dipole_eV": -0.11, "alignment": "straddling (type I), with the lower conduction edge in GaSb and the higher valence edge in GaSb"}, "standard_errors": {}, "definitions": {"valence_offset_eV": "The film's valence edge less the substrate's.", "conduction_offset_eV": "The film's conduction edge less the substrate's.", "work_of_separation_J_per_m2": "The energy to part the interface into two relaxed slabs, with the film still strained.", "shortest_distance_across_A": "The shortest distance between an atom of the substrate and one of the film.", "interface_dipole_eV": "How far joining raises the film's levels against the substrate's, from where a common vacuum level puts them."}, "search": ["the learned potential PET-MAD, with D3's dispersion, relaxed 32 placings, and has a work of separation of 0.24 J/m² for this one", "MgS ends, before relaxing and in one cell of its face, in MgS, MgS at 2.6 Å", "GaSb ends, before relaxing and in one cell of its face, in GaSb, GaSb at 2.2 Å"], "other_endings": [], "bonding": "shortest distance across 3.20 Å (Sb–Mg, the film's atom first); contacts within 1.17 times their covalent radii and 0.7 Å of both atoms' shortest: Sb–Mg 1.2 per nm² at 3.20 Å", "structure": {"cell_A": [[7.326, 0.0, 0.0], [0.0, 10.989, 0.0], [0.0, 0.0, 56.0]], "symbols": "Mg S Mg S Mg S Mg S Mg S Mg S Mg S Mg S Mg S Mg S Mg S Mg S Mg S Mg S Mg S Mg S Mg S Mg S Mg S Mg S Mg S Mg S Mg S Mg S Mg S Mg S Mg S Mg S Mg S Mg S Mg S Mg S Mg S Mg S Mg S Mg S Mg S Mg S Mg S Mg S Mg S Mg S Ga Sb Ga Sb Ga Sb Ga Sb Ga Sb Ga Sb Ga Sb Ga Sb Ga Sb Ga Sb Ga Sb Ga Sb Ga Sb Ga Sb Ga Sb Ga Sb Ga Sb Ga Sb Ga Sb Ga Sb Ga Sb Ga Sb Ga Sb Ga Sb Ga Sb Ga Sb Ga Sb Ga Sb Ga Sb Ga Sb Ga Sb Ga Sb Ga Sb", "substrate_atoms": 84, "positions_from_the_learned_potential_A": [[3.66, 3.66, 7.76], [1.83, 1.83, 7.58], [1.83, 1.83, 10.19], [7.33, 3.66, 10.27], [0.0, 0.0, 12.83], [1.83, 1.83, 12.83], [1.83, 1.83, 15.42], [3.66, 0.0, 15.42], [0.0, 0.0, 18.01], [1.83, 1.83, 18.01], [1.82, 1.83, 20.65], [7.32, 10.99, 20.6], [7.31, 10.98, 23.14], [1.85, 1.81, 23.25], [3.66, 7.32, 7.76], [1.83, 5.49, 7.58], [1.83, 5.49, 10.19], [7.33, 7.32, 10.27], [0.0, 3.66, 12.83], [1.83, 5.49, 12.83], [1.83, 5.49, 15.42], [3.66, 3.66, 15.42], [0.0, 3.66, 18.01], [1.83, 5.49, 18.01], [1.84, 5.5, 20.63], [0.0, 3.66, 20.59], [0.03, 3.66, 23.14], [1.84, 5.5, 23.21], [3.66, 10.99, 7.76], [1.83, 9.15, 7.58], [1.83, 9.16, 10.19], [7.33, 10.99, 10.27], [0.0, 7.33, 12.83], [1.83, 9.16, 12.83], [1.83, 9.16, 15.42], [3.66, 7.33, 15.42], [0.0, 7.33, 18.01], [1.83, 9.16, 18.01], [1.84, 9.16, 20.65], [0.0, 7.33, 20.57], [7.32, 7.33, 23.04], [1.82, 9.17, 23.28], [7.32, 3.66, 7.76], [5.49, 1.83, 7.58], [5.49, 1.83, 10.19], [3.66, 3.66, 10.27], [3.66, 0.0, 12.83], [5.49, 1.83, 12.83], [5.49, 1.83, 15.42], [7.33, 0.0, 15.42], [3.66, 0.0, 18.01], [5.49, 1.83, 18.01], [5.5, 1.84, 20.63], [3.66, 0.0, 20.57], [3.66, 0.0, 23.05], [5.48, 1.85, 23.24], [7.32, 7.32, 7.76], [5.49, 5.49, 7.58], [5.49, 5.49, 10.19], [3.66, 7.32, 10.27], [3.66, 3.66, 12.83], [5.49, 5.49, 12.83], [5.49, 5.49, 15.42], [7.33, 3.66, 15.42], [3.66, 3.66, 18.01], [5.49, 5.49, 18.01], [5.49, 5.49, 20.66], [3.66, 3.66, 20.57], [3.65, 3.67, 23.06], [5.52, 5.48, 23.29], [7.32, 10.99, 7.76], [5.49, 9.15, 7.58], [5.49, 9.16, 10.19], [3.66, 10.99, 10.27], [3.66, 7.33, 12.83], [5.49, 9.16, 12.83], [5.49, 9.16, 15.42], [7.33, 7.33, 15.42], [3.66, 7.33, 18.01], [5.49, 9.16, 18.01], [5.49, 9.15, 20.64], [3.67, 7.33, 20.61], [3.68, 7.31, 23.2], [5.49, 9.15, 23.23], [1.02, 6.32, 47.66], [0.84, 3.78, 48.42], [1.84, 2.93, 46.09], [4.31, 3.89, 45.98], [5.54, 2.91, 43.84], [0.68, 3.87, 43.87], [1.87, 2.92, 41.69], [1.88, 0.22, 41.69], [5.53, 2.92, 39.53], [0.66, 3.88, 39.53], [1.87, 2.92, 37.38], [1.88, 0.22, 37.38], [5.53, 2.92, 35.22], [0.66, 3.88, 35.22], [1.87, 2.92, 33.06], [1.88, 0.22, 33.06], [5.53, 2.92, 30.91], [0.67, 3.87, 30.88], [1.82, 2.92, 28.65], [1.88, 0.22, 28.75], [5.89, 2.69, 27.11], [0.79, 3.84, 26.36], [3.47, 9.98, 47.66], [3.29, 7.44, 48.42], [4.29, 6.59, 46.09], [6.75, 7.55, 45.98], [0.65, 6.57, 43.84], [3.12, 7.53, 43.87], [4.31, 6.59, 41.69], [4.33, 3.88, 41.69], [0.65, 6.59, 39.53], [3.1, 7.54, 39.53], [4.31, 6.59, 37.38], [4.33, 3.88, 37.38], [0.65, 6.59, 35.22], [3.1, 7.54, 35.22], [4.31, 6.59, 33.06], [4.33, 3.88, 33.06], [0.66, 6.57, 30.92], [3.12, 7.54, 30.87], [4.28, 6.6, 28.64], [4.28, 3.9, 28.77], [0.98, 6.38, 27.08], [3.25, 7.49, 26.34], [5.91, 2.66, 47.66], [5.73, 0.12, 48.42], [6.73, 10.26, 46.09], [1.87, 0.22, 45.98], [3.1, 10.23, 43.84], [5.56, 0.2, 43.87], [6.75, 10.25, 41.69], [6.77, 7.54, 41.69], [3.09, 10.25, 39.53], [5.55, 0.22, 39.53], [6.75, 10.25, 37.38], [6.77, 7.54, 37.38], [3.09, 10.25, 35.22], [5.55, 0.22, 35.22], [6.75, 10.25, 33.06], [6.77, 7.54, 33.06], [3.1, 10.24, 30.91], [5.56, 0.22, 30.9], [6.72, 10.26, 28.69], [6.74, 7.57, 28.8], [3.47, 10.03, 27.02], [5.78, 0.16, 26.36]], "relaxed_positions_A": [[3.66, 3.66, 7.76], [1.83, 1.83, 7.58], [1.83, 1.83, 10.19], [7.33, 3.66, 10.27], [0.0, 0.0, 12.83], [1.83, 1.83, 12.83], [1.83, 1.83, 15.42], [3.66, 0.0, 15.42], [0.0, 0.0, 18.01], [1.83, 1.83, 18.01], [1.82, 1.83, 20.65], [7.32, 10.99, 20.61], [7.31, 10.99, 23.14], [1.85, 1.81, 23.26], [3.66, 7.32, 7.76], [1.83, 5.49, 7.58], [1.83, 5.49, 10.19], [7.33, 7.32, 10.27], [0.0, 3.66, 12.83], [1.83, 5.49, 12.83], [1.83, 5.49, 15.42], [3.66, 3.66, 15.42], [0.0, 3.66, 18.01], [1.83, 5.49, 18.01], [1.84, 5.5, 20.63], [0.0, 3.66, 20.6], [0.03, 3.66, 23.13], [1.83, 5.51, 23.23], [3.66, 10.99, 7.76], [1.83, 9.15, 7.58], [1.83, 9.16, 10.19], [7.33, 10.99, 10.27], [0.0, 7.33, 12.83], [1.83, 9.16, 12.83], [1.83, 9.16, 15.42], [3.66, 7.33, 15.42], [0.0, 7.33, 18.01], [1.83, 9.16, 18.01], [1.83, 9.16, 20.65], [0.0, 7.33, 20.58], [7.32, 7.33, 23.06], [1.82, 9.17, 23.3], [7.32, 3.66, 7.76], [5.49, 1.83, 7.58], [5.49, 1.83, 10.19], [3.66, 3.66, 10.27], [3.66, 0.0, 12.83], [5.49, 1.83, 12.83], [5.49, 1.83, 15.42], [7.33, 0.0, 15.42], [3.66, 0.0, 18.01], [5.49, 1.83, 18.01], [5.5, 1.84, 20.63], [3.66, 0.0, 20.58], [3.66, -0.0, 23.06], [5.48, 1.86, 23.26], [7.32, 7.32, 7.76], [5.49, 5.49, 7.58], [5.49, 5.49, 10.19], [3.66, 7.32, 10.27], [3.66, 3.66, 12.83], [5.49, 5.49, 12.83], [5.49, 5.49, 15.42], [7.33, 3.66, 15.42], [3.66, 3.66, 18.01], [5.49, 5.49, 18.01], [5.49, 5.49, 20.66], [3.66, 3.66, 20.58], [3.65, 3.68, 23.08], [5.52, 5.48, 23.3], [7.32, 10.99, 7.76], [5.49, 9.15, 7.58], [5.49, 9.16, 10.19], [3.66, 10.99, 10.27], [3.66, 7.33, 12.83], [5.49, 9.16, 12.83], [5.49, 9.16, 15.42], [7.33, 7.33, 15.42], [3.66, 7.33, 18.01], [5.49, 9.16, 18.01], [5.49, 9.15, 20.64], [3.66, 7.33, 20.61], [3.68, 7.31, 23.19], [5.49, 9.15, 23.24], [1.02, 6.31, 47.66], [0.84, 3.77, 48.42], [1.84, 2.92, 46.09], [4.3, 3.88, 45.98], [5.53, 2.9, 43.84], [0.67, 3.86, 43.86], [1.86, 2.91, 41.69], [1.88, 0.21, 41.69], [5.53, 2.91, 39.53], [0.66, 3.87, 39.53], [1.86, 2.91, 37.37], [1.88, 0.21, 37.37], [5.53, 2.91, 35.21], [0.66, 3.87, 35.21], [1.86, 2.91, 33.05], [1.88, 0.21, 33.05], [5.53, 2.92, 30.91], [0.67, 3.86, 30.88], [1.82, 2.92, 28.68], [1.87, 0.22, 28.75], [5.88, 2.69, 27.1], [0.81, 3.82, 26.38], [3.46, 9.98, 47.66], [3.28, 7.43, 48.42], [4.28, 6.59, 46.09], [6.74, 7.54, 45.98], [0.65, 6.56, 43.84], [3.11, 7.52, 43.86], [4.3, 6.58, 41.69], [4.32, 3.87, 41.69], [0.64, 6.58, 39.53], [3.1, 7.54, 39.53], [4.3, 6.58, 37.37], [4.32, 3.87, 37.37], [0.64, 6.58, 35.21], [3.1, 7.54, 35.21], [4.3, 6.58, 33.05], [4.32, 3.87, 33.05], [0.66, 6.57, 30.92], [3.12, 7.53, 30.87], [4.28, 6.6, 28.66], [4.28, 3.9, 28.77], [0.99, 6.38, 27.07], [3.27, 7.48, 26.35], [5.9, 2.65, 47.66], [5.72, 0.11, 48.42], [6.72, 10.25, 46.09], [1.86, 0.22, 45.98], [3.09, 10.23, 43.84], [5.55, 0.19, 43.86], [6.75, 10.24, 41.69], [6.76, 7.54, 41.69], [3.08, 10.24, 39.53], [5.54, 0.21, 39.53], [6.75, 10.24, 37.37], [6.76, 7.54, 37.37], [3.08, 10.24, 35.21], [5.54, 0.21, 35.21], [6.75, 10.24, 33.05], [6.76, 7.54, 33.05], [3.1, 10.24, 30.91], [5.56, 0.22, 30.9], [6.71, 10.26, 28.71], [6.74, 7.57, 28.79], [3.47, 10.04, 27.02], [5.79, 0.14, 26.37]], "largest_force_eV_per_A": 0.021}, "run_times": ["structure search with the learned potential PET-MAD and D3 (150 atoms): 218 s on 16 vCPUs (AMD EPYC).", "r²SCAN+rVV10 potentials and edges of a bulk crystal in our DFT code, 2 runs (2 atoms): 3 to 4 s each on 16 vCPUs (AMD EPYC).", "HSE06 band edges of a bulk crystal in our DFT code, 2 runs (2 atoms): 4 to 8 s each on 16 vCPUs (AMD EPYC).", "r²SCAN+rVV10 relaxation of a slab in our DFT code, 3 runs (66 to 150 atoms): 41 to 194 s each on 16 vCPUs (AMD EPYC).", "r²SCAN+rVV10 single point of a slab in our DFT code, 3 runs (66 to 150 atoms): 31 to 202 s each on 16 vCPUs (AMD EPYC, Intel Xeon)."]}